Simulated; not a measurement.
{"material": "R-3m Ge₄As₂Te₇(0001) on R-3m NiCl₂(0001)", "family": "junctions of semiconductors and insulators", "design": {"substrate": "NiCl2", "film": "Ge4As2Te7", "fit": 1}, "method": "One abrupt interface between two stoichiometric slabs in vacuum, at 0 K, with the film strained to the substrate. Indices are on the axes of each space group's standard setting. Each crystal was relaxed beforehand in r²SCAN+rVV10 in VASP. The learned potential PET-MAD ranked its faces and endings, and with D3 chose the arrangement, and but for magnetic metals and some other magnets set the film's thinning and inner displacements and each slab's far face, which DFT holds as they are. r²SCAN+rVV10 in our DFT code (PAW, 480 eV, dipole correction) relaxed up to 6 Å on each side of the interface, and the same atoms of each slab alone, for up to three pairs of endings. The values are those of the pair with the highest work of separation less the cost of its two cuts, which is the potential's less what the bare slabs gain in DFT. Band edges are those of the unstrained bulk crystals in HSE06, plus any spin–orbit shift, lined up by the atoms' potentials in each slab's middle, and followed to the interface along any field there. The spin–orbit shifts of Ge₄As₂Te₇ are HSE06's own, on that build. They're how far the whole zone's edges move, against the mean potential, when the coupling is turned on.", "check_against_measurements": {"summary": "The valence offsets were compared with published measurements on 103 pairs, whatever face was measured, and the conduction offsets on 40, many of them derived from measured gaps. They were 0.91 and 0.93 eV off (root mean square). Half of the valence offsets were within 0.38 eV, but 19 missed by over 1 eV, and the worst by 3.9 eV. Sorted afterwards, those with a face that is said to be made neutral by a partly filled plane, or with a warning of a field, did no better than predicting no change, and those with a gap of over 6 eV were about 1.2 eV off. The work and the dipole are unchecked. About a fifth of the library was added after this comparison: most of its magnets, ordered alloys and semimetals, every crystal of over 24 atoms, and those with Pr, Nd or a noble gas.", "properties": {"valence offset": {"bar": "missed, with a mean error in a change of 0.92 eV, against a bar of 0.35 and 1.76 for predicting no change", "least_change_taken_as_resolved": "0.95 eV"}, "conduction offset": {"bar": "missed, with a mean error in a change of 0.70 eV, against a bar of 0.35 and 1.42 for predicting no change", "least_change_taken_as_resolved": "0.95 eV"}}}, "known_limit": "Our DFT code often warns that a k-mesh, which is shifted off Γ, lacks the crystal's symmetry. For 107 bulk crystals with that warning, the HSE06 gaps were within 0.1 eV of VASP's. Its effect on the slabs is untested.", "warnings": ["HSE06 can miss a magnet's gap by over 1 eV. It makes those of iron(III)'s and chromium(III)'s oxides too wide, and those of manganese(II)'s compounds too narrow.", "Nothing tests how far the two crystals would react in time, or whether this interface could be grown. Other faces, endings or oxygen contents can give very different values."], "caution": "Some of these results are doubtful; see the notes after them.", "substrate": {"formula": "NiCl2", "space_group": "R-3m", "lattice_lengths_A": [3.446, 3.446, 17.095], "face": "(0001)", "cells_in_the_ending": 1, "outer_planes_before_relaxing": "Cl, Ni at 1.3 Å, Cl at 2.6 Å", "on_the_relaxed_bare_face": "each element's outermost atom lies at a depth of 0.0 Å for Cl and 1.3 Å for Ni", "hse06_gap_eV": 4.23, "r2scan_rvv10_gap_without_spin_orbit_coupling_eV": 2.34, "spin_orbit_coupling_included": false, "bare_ionisation_energy_eV": 8.13, "bare_electron_affinity_eV": 3.9}, "film": {"formula": "Ge4As2Te7", "space_group": "R-3m", "lattice_lengths_A": [4.142, 4.142, 70.963], "face": "(0001)", "cells_in_the_ending": 1, "outer_planes_before_relaxing": "Te, As at 1.5 Å", "on_the_relaxed_bare_face": "each element's outermost atom lies at a depth of 0.0 Å for Te, 1.6 Å for As and 5.2 Å for Ge", "note": "The lattice lengths are the unstrained crystal's, and the bare levels the strained film's.", "hse06_gap_eV": 0.12, "r2scan_rvv10_gap_without_spin_orbit_coupling_eV": 0.11, "spin_orbit_coupling_included": true, "bare_ionisation_energy_eV": 4.26, "bare_electron_affinity_eV": 4.14}, "fit": "3 cells of Ge₄As₂Te₇(0001) on 4 of NiCl₂(0001), with [1-100] along [2-1-10], in 41.1 Å² and 87 atoms; the film is strained by −3.9% and −3.9% in the plane and +4.0% along its normal", "values": {"valence_offset_eV": 2.96, "conduction_offset_eV": -1.15, "work_of_separation_J_per_m2": 0.25, "shortest_distance_across_A": 3.75, "interface_dipole_eV": -0.91, "alignment": "straddling (type I), with the lower conduction edge in Ge₄As₂Te₇ and the higher valence edge in Ge₄As₂Te₇"}, "standard_errors": {}, "definitions": {"valence_offset_eV": "The film's valence edge less the substrate's.", "conduction_offset_eV": "The film's conduction edge less the substrate's.", "work_of_separation_J_per_m2": "The energy to part the interface into two relaxed slabs, with the film still strained.", "shortest_distance_across_A": "The shortest distance between an atom of the substrate and one of the film.", "interface_dipole_eV": "How far joining raises the film's levels against the substrate's, from where a common vacuum level puts them."}, "search": ["the learned potential PET-MAD, with D3's dispersion, relaxed 32 placings, and has a work of separation of 0.25 J/m² for this one", "NiCl₂ ends, before relaxing and in one cell of its face, in Cl, Ni at 1.3 Å, Cl at 2.6 Å", "Ge₄As₂Te₇ ends, before relaxing and in one cell of its face, in Te, As at 1.5 Å", "the potential has no spin, and was given Mg in place of Ni", "in the search, magnetic NiCl₂ kept its bulk's structure throughout"], "other_endings": [], "bonding": "shortest distance across 3.75 Å (Te–Cl, the film's atom first); contacts within 1.17 times their covalent radii and 0.7 Å of both atoms' shortest: none", "magnetism": ["bulk NiCl₂ is antiferromagnetic, with 1.6 µB on Ni, which came lowest from 4 collinear starts in VASP's r²SCAN before it was relaxed, by 2 meV for each magnetic atom; longer and non-collinear orders weren't tried, and the real crystal's may differ", "in our DFT code's spheres, which differ from VASP's, its magnetic atoms nearest the interface have 1.6 µB on Ni, against 1.6 µB on Ni at the bare face; inside the slab they have 1.6 µB on Ni", "NiCl₂'s cells are counted as magnetic ones, and its slab's moments needn't cancel", "with spins started as in the bulk, the joined cell has −0.1 µB, and its parts 0.0"], "moments_of_the_structures_atoms_bohr_magnetons": [-0.17, -1.59, -0.17, 0.17, 1.59, 0.17, -0.17, -1.59, -0.17, 0.17, 1.57, 0.16, -0.17, -1.59, -0.17, 0.17, 1.59, 0.17, -0.17, -1.59, -0.17, 0.17, 1.57, 0.16, -0.17, -1.59, -0.17, 0.17, 1.59, 0.17, -0.17, -1.59, -0.17, 0.17, 1.57, 0.16, -0.17, -1.59, -0.17, 0.17, 1.59, 0.17, -0.17, -1.59, -0.17, 0.17, 1.57, 0.16, -0.0, -0.0, 0.0, -0.0, 0.0, -0.0, 0.0, -0.0, 0.0, 0.0, 0.0, -0.0, 0.0, -0.0, -0.0, 0.0, -0.0, 0.0, -0.0, 0.0, -0.0, 0.0, 0.0, 0.0, 0.0, 0.0, -0.0, -0.0, 0.0, -0.0, 0.0, -0.0, 0.0, -0.0, 0.0, 0.0, 0.0, -0.0, 0.0], "structure": {"cell_A": [[6.892, 0.0, 0.0], [-3.446, 5.969, 0.0], [0.0, 0.0, 60.48]], "symbols": "Cl Ni Cl Cl Ni Cl Cl Ni Cl Cl Ni Cl Cl Ni Cl Cl Ni Cl Cl Ni Cl Cl Ni Cl Cl Ni Cl Cl Ni Cl Cl Ni Cl Cl Ni Cl Cl Ni Cl Cl Ni Cl Cl Ni Cl Cl Ni Cl Te As Te Ge Te Ge Te Ge Te Ge Te As Te Te As Te Ge Te Ge Te Ge Te Ge Te As Te Te As Te Ge Te Ge Te Ge Te Ge Te As Te", "substrate_atoms": 48, "positions_from_the_learned_potential_A": [[0.0, 1.99, 7.88], [-0.0, 0.0, 9.2], [1.72, 0.99, 10.51], [0.0, 0.0, 13.57], [1.72, 0.99, 14.89], [-0.0, 1.99, 16.21], [1.72, 0.99, 19.27], [-0.0, 1.99, 20.59], [1.72, 2.98, 21.91], [0.0, 1.99, 24.97], [0.0, 0.0, 26.29], [1.72, 0.99, 27.61], [-1.72, 4.97, 7.88], [-1.72, 2.98, 9.2], [-0.0, 3.98, 10.51], [-1.72, 2.98, 13.57], [-0.0, 3.98, 14.89], [-1.72, 4.97, 16.21], [0.0, 3.98, 19.27], [-1.72, 4.97, 20.59], [-0.0, 5.97, 21.91], [-1.72, 4.97, 24.97], [-1.72, 2.98, 26.29], [-0.0, 3.98, 27.61], [3.45, 1.99, 7.88], [3.45, 0.0, 9.2], [5.17, 0.99, 10.51], [3.45, 0.0, 13.57], [5.17, 0.99, 14.89], [3.45, 1.99, 16.21], [5.17, 0.99, 19.27], [3.45, 1.99, 20.59], [5.17, 2.98, 21.91], [3.45, 1.99, 24.97], [3.45, -0.0, 26.29], [5.17, 0.99, 27.61], [1.72, 4.97, 7.88], [1.72, 2.98, 9.2], [3.45, 3.98, 10.51], [1.72, 2.98, 13.57], [3.45, 3.98, 14.89], [1.72, 4.97, 16.21], [3.45, 3.98, 19.27], [1.72, 4.97, 20.59], [3.45, 5.97, 21.91], [1.72, 4.97, 24.97], [1.72, 2.98, 26.29], [3.45, 3.98, 27.61], [-1.21, 3.95, 52.6], [-2.36, 5.93, 50.99], [-0.06, 1.96, 49.09], [2.24, 1.95, 47.36], [-2.36, 5.94, 45.5], [-0.06, 1.96, 43.72], [2.24, 1.96, 41.89], [-2.35, 5.93, 40.07], [-0.06, 1.96, 38.28], [2.24, 5.93, 36.44], [-2.35, 5.95, 34.71], [-0.05, 1.95, 32.8], [-1.22, 3.95, 31.19], [2.24, 5.94, 52.6], [4.54, 1.95, 50.99], [3.39, 3.95, 49.09], [-1.21, 3.94, 47.36], [4.54, 1.96, 45.5], [3.39, 3.94, 43.72], [-1.21, 3.95, 41.89], [4.54, 1.96, 40.07], [3.39, 3.95, 38.28], [2.24, 1.96, 36.44], [4.55, 1.96, 34.71], [3.4, 3.94, 32.8], [2.25, 5.93, 31.19], [2.24, 1.96, 52.6], [1.09, 3.94, 50.99], [-0.06, 5.94, 49.09], [2.24, 5.93, 47.36], [1.09, 3.95, 45.5], [-0.06, 5.93, 43.72], [2.24, 5.94, 41.89], [1.09, 3.94, 40.07], [-0.06, 5.94, 38.28], [-1.2, 3.94, 36.44], [1.09, 3.95, 34.71], [-0.05, 5.93, 32.8], [2.25, 1.98, 31.19]], "relaxed_positions_A": [[0.0, 1.99, 7.88], [0.0, 0.0, 9.2], [1.72, 0.99, 10.51], [0.0, 0.0, 13.57], [1.72, 0.99, 14.89], [0.0, 1.99, 16.21], [1.72, 0.99, 19.27], [0.0, 1.99, 20.59], [1.72, 2.98, 21.91], [0.0, 1.99, 24.98], [-0.0, -0.0, 26.29], [1.72, 0.99, 27.62], [-1.72, 4.97, 7.88], [-1.72, 2.98, 9.2], [0.0, 3.98, 10.51], [-1.72, 2.98, 13.57], [0.0, 3.98, 14.89], [-1.72, 4.97, 16.21], [0.0, 3.98, 19.27], [-1.72, 4.97, 20.59], [0.0, 5.97, 21.91], [-1.72, 4.97, 24.98], [-1.72, 2.99, 26.29], [0.01, 3.98, 27.62], [3.45, 1.99, 7.88], [3.45, 0.0, 9.2], [5.17, 0.99, 10.51], [3.45, 0.0, 13.57], [5.17, 0.99, 14.89], [3.45, 1.99, 16.21], [5.17, 0.99, 19.27], [3.45, 1.99, 20.59], [5.17, 2.98, 21.91], [3.45, 1.99, 24.97], [3.45, 0.0, 26.29], [5.16, 1.0, 27.62], [1.72, 4.97, 7.88], [1.72, 2.98, 9.2], [3.45, 3.98, 10.51], [1.72, 2.98, 13.57], [3.45, 3.98, 14.89], [1.72, 4.97, 16.21], [3.45, 3.98, 19.27], [1.72, 4.97, 20.59], [3.45, 5.97, 21.91], [1.72, 4.97, 24.97], [1.73, 2.98, 26.29], [3.45, 3.98, 27.63], [-1.21, 3.95, 52.6], [-2.36, 5.93, 50.98], [-0.06, 1.96, 49.08], [2.24, 1.95, 47.35], [-2.36, 5.94, 45.49], [-0.06, 1.96, 43.72], [2.24, 1.96, 41.88], [-2.35, 5.93, 40.06], [-0.06, 1.96, 38.28], [2.24, 5.93, 36.43], [-2.35, 5.95, 34.7], [-0.05, 1.95, 32.78], [-1.21, 3.95, 31.2], [2.24, 5.94, 52.6], [4.53, 1.95, 50.98], [3.39, 3.95, 49.08], [-1.21, 3.94, 47.35], [4.54, 1.96, 45.49], [3.39, 3.95, 43.72], [-1.21, 3.95, 41.88], [4.54, 1.96, 40.06], [3.39, 3.95, 38.28], [2.24, 1.96, 36.43], [4.54, 1.96, 34.7], [3.4, 3.94, 32.77], [2.25, 5.93, 31.2], [2.24, 1.96, 52.6], [1.09, 3.94, 50.98], [-0.06, 5.94, 49.08], [2.24, 5.93, 47.35], [1.09, 3.95, 45.49], [-0.06, 5.93, 43.72], [2.24, 5.94, 41.88], [1.09, 3.95, 40.06], [-0.06, 5.94, 38.28], [-1.2, 3.95, 36.43], [1.09, 3.95, 34.7], [-0.05, 5.93, 32.78], [2.25, 1.98, 31.2]], "largest_force_eV_per_A": 0.061}, "notes_on_the_results": {"warnings": ["Spin–orbit coupling may close or invert Ge₄As₂Te₇'s gap, so its edges may be out by a few tenths of an eV.", "The joined cell has next to no gap in r²SCAN, so the offsets depend on how the states there are filled.", "The comparison with measurements had no search of the whole zone, and took every spin–orbit shift from r²SCAN, so it doesn't test how the edges of Ge₄As₂Te₇ are found here."]}, "run_times": ["structure search with the learned potential PET-MAD and D3 (87 atoms): 122 s on 16 vCPUs (AMD EPYC).", "r²SCAN+rVV10 potentials and edges of a bulk crystal in our DFT code, 2 runs (6 to 13 atoms): 8 s each on 16 vCPUs (AMD EPYC).", "HSE06 band edges of a bulk crystal in our DFT code, 2 runs (6 to 13 atoms): 24 to 43 s each on 16 vCPUs (AMD EPYC, Intel Xeon).", "r²SCAN+rVV10 relaxation of a slab in our DFT code, 3 runs (39 to 87 atoms): 42 to 1,409 s each on 16 vCPUs (AMD EPYC, Intel Xeon).", "r²SCAN+rVV10 single point of a slab in our DFT code, 3 runs (39 to 87 atoms): 21 to 441 s each on 16 vCPUs (AMD EPYC).", "HSE06 band edges of NiCl₂, at listed points and over the zone, in our DFT code (6 atoms): 17 s on 16 vCPUs (Intel Xeon).", "HSE06 band edges of Ge₄As₂Te₇, at listed points and over the zone, in our DFT code (13 atoms): 103 s on 16 vCPUs (AMD EPYC).", "HSE06 band edges of Ge₄As₂Te₇ over the zone, without and with spin–orbit coupling, each started from r²SCAN, in our DFT code (13 atoms): 436 s on 16 vCPUs (Intel Xeon)."]}